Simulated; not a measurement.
{"series": "Adsorption of Hf(NMe2)4 on F-ended (0001) faces of semiconductors", "what_changes": "the compound", "about": "These values are gathered from the members' own records, and the series may have further members that aren't given here. A pair of members is compared in the methods that have both. The methods disagree on it if two put it in opposite orders, each by more than any stated margin, and it's otherwise too close to tell if one is within that margin. Signs are counted likewise. A percentage is null where the mean size is within the margin. Agreement between methods doesn't show that they're right.", "quantities": [{"quantity": "adsorption energy, in eV", "methods_and_checks": ["Plane-wave PAW DFT, with one adsorbate in a periodic slab's cell. A learned potential proposed the poses, r²SCAN+rVV10 relaxed the best, and the other functionals took its lowest structure, which they relaxed again on metals and left as it was elsewhere, so another form may be lower in them. Each value is for the lowest structure found in which the adsorbate stays whole, counted from the clean slab and the free adsorbate, and is negative for binding. A member that reacted in every start, or in effect in its lowest structure, is missing. Reactions weren't searched for and no barrier was calculated, so a member with no remark on a lower product may be only metastable too. Members can also differ in their cell, as each one's coverage shows, and unlike surfaces in their slab's thickness and in how fully they're ended."], "members": [{"member": "AlN(0001), with three F for every four top Al atoms", "note": "1.0 per nm²; Hf bonded to the surface's F at 2.15 Å, with 2 Hf–N bonds much stretched, with 6 Al–F bonds of the slab opened; its class is unchecked against measurements; its own record has a doubt", "r²SCAN+rVV10": -5.26, "rev-vdW-DF2": -4.35, "RPBE-D3": -4.35, "HSE06-D3": -5.3, "ωB97M-V": -5.38}, {"member": "GaN(0001), with three F for every four top Ga atoms", "note": "1.0 per nm²; Hf bonded to the surface's F at 2.14 Å, with 2 Hf–N bonds much stretched, with 8 Ga–F bonds of the slab opened; its class is unchecked against measurements; its own record has a doubt", "r²SCAN+rVV10": -5.23, "rev-vdW-DF2": -4.34, "RPBE-D3": -4.3, "HSE06-D3": -5.21, "ωB97M-V": -5.36}, {"member": "fluorinated wurtzite ZnO(0001), with 5.6 bridging F per nm²", "note": "0.9 per nm²; Hf bonded to the surface's F at 2.17 Å, with 2 Zn–F bonds of the slab opened; its class is unchecked against measurements; its own record has a doubt", "r²SCAN+rVV10": -3.97, "rev-vdW-DF2": -3.28, "RPBE-D3": -3.59, "HSE06-D3": -3.79}], "agreement": {"margin": 0.05, "all methods": {"on_each_member's_sign": {"agree": 3, "disagree": 0}, "on_each_pair's_order": {"agree": 2, "disagree": 0, "too_close_to_tell": 1}}, "rev-vdW-DF2 against r²SCAN+rVV10": {"on_each_member's_sign": {"agree": 3, "disagree": 0}, "on_each_pair's_order": {"agree": 2, "disagree": 0, "too_close_to_tell": 1}, "mean_difference": 0.83, "mean_absolute_difference_as_percent_of_the_mean_size": 17.2, "mean_absolute_difference_in_changes_between_members_as_percent_of_their_mean_size": 17.1}, "RPBE-D3 against r²SCAN+rVV10": {"on_each_member's_sign": {"agree": 3, "disagree": 0}, "on_each_pair's_order": {"agree": 2, "disagree": 0, "too_close_to_tell": 1}, "mean_difference": 0.74, "mean_absolute_difference_as_percent_of_the_mean_size": 15.4, "mean_absolute_difference_in_changes_between_members_as_percent_of_their_mean_size": 42.6}, "HSE06-D3 against r²SCAN+rVV10": {"on_each_member's_sign": {"agree": 3, "disagree": 0}, "on_each_pair's_order": {"agree": 2, "disagree": 0, "too_close_to_tell": 1}, "mean_difference": 0.0533, "mean_absolute_difference_as_percent_of_the_mean_size": 1.7, "mean_absolute_difference_in_changes_between_members_as_percent_of_their_mean_size": 17.1}, "ωB97M-V against r²SCAN+rVV10": {"on_each_member's_sign": {"agree": 2, "disagree": 0}, "on_each_pair's_order": {"agree": 0, "disagree": 0, "too_close_to_tell": 1}, "mean_difference": -0.125, "mean_absolute_difference_as_percent_of_the_mean_size": 2.4, "mean_absolute_difference_in_changes_between_members_as_percent_of_their_mean_size": null}}}]}